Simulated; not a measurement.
{"series": "Wet etching by OH⁻, with 3 further water molecules: Ge–GeH₃, with H or GeH₃ on the centre", "what_changes": "the number of GeH₃ groups on the centre", "about": "These values are gathered from the members' own records, and the series may have further members that aren't given here. A pair of members is compared in the methods that have both. The methods disagree on it if two put it in opposite orders, each by more than any stated margin, and it's otherwise too close to tell if one is within that margin. Signs are counted likewise. A percentage is null where the mean size is within the margin. Agreement between methods doesn't show that they're right.", "quantities": [{"quantity": "the free-energy barrier at 25 °C, in kJ/mol, as the largest rise from the separate reactants, their complex or an intermediate", "methods_and_checks": ["Each cluster is a free molecule, whose name gives the bond that breaks after a dash, or as atoms 1 and 2 of its SMILES, and one step's rate isn't a film's etch rate. The functionals' values are def2-TZVPD single points by PySCF 2.15.1, in SMD water unless another continuum is named, on B3LYP-D4's structures, which a learned potential proposed, and with B3LYP-D4's vibrations. Any CCSD(T) is Psi4 1.11's DLPNO, with MP2's correction to the basis limit and ωB97M-V's solvation. The separate reactants are the cluster alone, and the etchant with its waters, each at 1 mol/L but for water, which is pure. Every method's barrier is along the path whose top is the lowest found by ωB97M-V, though it may start from a minimum beside that path, and every method's highest free energy is on that same path, which needn't be the lowest by the other methods. These calculations missed their check against measurements. ωB97M-V's barriers are 13 kJ/mol (17%) off on average for molecules in water, and order 49 of 53 clearly different pairs rightly, but its differences are about as far off as the measured ones are large. Against films' etch rates it's 27 kJ/mol (30%) off for Si, Ge and their compounds, and 44 (54%) too low for metals' oxides. It orders only 24 of 35 clear pairs of films rightly, and wrongly makes nitride faster than silica in dilute HF, and Ge slower than Si in H₂O₂.", "Water's own path also runs in such a bath, so a barrier above water's doesn't mean that this etchant slows the step."], "members": [{"member": "GeH₃–GeH₃", "note": "Direct.", "ωB97M-V": 104.8, "PBE0-D3(BJ)": 101.4, "r²SCAN-D4": 92.7, "LC-ωPBE-D3(BJ)": 114.1, "CCSD(T)": 105.2, "ωB97M-V in C-PCM": 92.6}, {"member": "GeH₂(GeH₃)–GeH₃", "note": "Direct. Its record lists a doubt.", "ωB97M-V": 110.6, "PBE0-D3(BJ)": 107.4, "r²SCAN-D4": 94.8, "LC-ωPBE-D3(BJ)": 120.1, "CCSD(T)": 112.3, "ωB97M-V in C-PCM": 101.6}, {"member": "GeH(GeH₃)₂–GeH₃", "note": "Direct.", "ωB97M-V": 115.6, "PBE0-D3(BJ)": 113.0, "r²SCAN-D4": 99.8, "LC-ωPBE-D3(BJ)": 125.1, "ωB97M-V in C-PCM": 106.5}, {"member": "Ge(GeH₃)₃–GeH₃", "note": "Direct.", "ωB97M-V": 121.6, "PBE0-D3(BJ)": 118.8, "r²SCAN-D4": 105.0, "LC-ωPBE-D3(BJ)": 132.0, "ωB97M-V in C-PCM": 115.1}], "agreement": {"margin": 4.0, "all methods": {"on_each_member's_sign": {"agree": 4, "disagree": 0}, "on_each_pair's_order": {"agree": 5, "disagree": 0, "too_close_to_tell": 1}}, "PBE0-D3(BJ) against ωB97M-V": {"on_each_member's_sign": {"agree": 4, "disagree": 0}, "on_each_pair's_order": {"agree": 6, "disagree": 0}, "mean_difference": -3.0, "mean_absolute_difference_as_percent_of_the_mean_size": 2.7, "mean_absolute_difference_in_changes_between_members_as_percent_of_their_mean_size": 5.1}, "r²SCAN-D4 against ωB97M-V": {"on_each_member's_sign": {"agree": 4, "disagree": 0}, "on_each_pair's_order": {"agree": 5, "disagree": 0, "too_close_to_tell": 1}, "mean_difference": -15.1, "mean_absolute_difference_as_percent_of_the_mean_size": 13.3, "mean_absolute_difference_in_changes_between_members_as_percent_of_their_mean_size": 24.4}, "LC-ωPBE-D3(BJ) against ωB97M-V": {"on_each_member's_sign": {"agree": 4, "disagree": 0}, "on_each_pair's_order": {"agree": 6, "disagree": 0}, "mean_difference": 9.68, "mean_absolute_difference_as_percent_of_the_mean_size": 8.6, "mean_absolute_difference_in_changes_between_members_as_percent_of_their_mean_size": 6.0}, "ωB97M-V in C-PCM against ωB97M-V": {"on_each_member's_sign": {"agree": 4, "disagree": 0}, "on_each_pair's_order": {"agree": 6, "disagree": 0}, "mean_difference": -9.2, "mean_absolute_difference_as_percent_of_the_mean_size": 8.1, "mean_absolute_difference_in_changes_between_members_as_percent_of_their_mean_size": 31.0}, "CCSD(T) against ωB97M-V": {"on_each_member's_sign": {"agree": 2, "disagree": 0}, "on_each_pair's_order": {"agree": 1, "disagree": 0}, "mean_difference": 1.05, "mean_absolute_difference_as_percent_of_the_mean_size": 1.0, "mean_absolute_difference_in_changes_between_members_as_percent_of_their_mean_size": 22.4}}}, {"quantity": "the path's highest free energy above the separate reactants at 25 °C, in kJ/mol", "methods_and_checks": ["Each cluster is a free molecule, whose name gives the bond that breaks after a dash, or as atoms 1 and 2 of its SMILES, and one step's rate isn't a film's etch rate. The functionals' values are def2-TZVPD single points by PySCF 2.15.1, in SMD water unless another continuum is named, on B3LYP-D4's structures, which a learned potential proposed, and with B3LYP-D4's vibrations. Any CCSD(T) is Psi4 1.11's DLPNO, with MP2's correction to the basis limit and ωB97M-V's solvation. The separate reactants are the cluster alone, and the etchant with its waters, each at 1 mol/L but for water, which is pure. Every method's barrier is along the path whose top is the lowest found by ωB97M-V, though it may start from a minimum beside that path, and every method's highest free energy is on that same path, which needn't be the lowest by the other methods. These calculations missed their check against measurements. ωB97M-V's barriers are 13 kJ/mol (17%) off on average for molecules in water, and order 49 of 53 clearly different pairs rightly, but its differences are about as far off as the measured ones are large. Against films' etch rates it's 27 kJ/mol (30%) off for Si, Ge and their compounds, and 44 (54%) too low for metals' oxides. It orders only 24 of 35 clear pairs of films rightly, and wrongly makes nitride faster than silica in dilute HF, and Ge slower than Si in H₂O₂.", "Water's own path also runs in such a bath, so a barrier above water's doesn't mean that this etchant slows the step."], "members": [{"member": "GeH₃–GeH₃", "ωB97M-V": 104.8, "PBE0-D3(BJ)": 101.4, "r²SCAN-D4": 92.7, "LC-ωPBE-D3(BJ)": 114.1, "CCSD(T)": 105.2, "ωB97M-V in C-PCM": 92.6}, {"member": "GeH₂(GeH₃)–GeH₃", "ωB97M-V": 110.6, "PBE0-D3(BJ)": 107.4, "r²SCAN-D4": 94.8, "LC-ωPBE-D3(BJ)": 120.1, "CCSD(T)": 112.3, "ωB97M-V in C-PCM": 101.6}, {"member": "GeH(GeH₃)₂–GeH₃", "ωB97M-V": 115.6, "PBE0-D3(BJ)": 113.0, "r²SCAN-D4": 99.8, "LC-ωPBE-D3(BJ)": 125.1, "ωB97M-V in C-PCM": 106.5}, {"member": "Ge(GeH₃)₃–GeH₃", "ωB97M-V": 121.6, "PBE0-D3(BJ)": 118.8, "r²SCAN-D4": 105.0, "LC-ωPBE-D3(BJ)": 132.0, "ωB97M-V in C-PCM": 115.1}], "agreement": {"margin": 4.0, "all methods": {"on_each_member's_sign": {"agree": 4, "disagree": 0}, "on_each_pair's_order": {"agree": 5, "disagree": 0, "too_close_to_tell": 1}}, "PBE0-D3(BJ) against ωB97M-V": {"on_each_member's_sign": {"agree": 4, "disagree": 0}, "on_each_pair's_order": {"agree": 6, "disagree": 0}, "mean_difference": -3.0, "mean_absolute_difference_as_percent_of_the_mean_size": 2.7, "mean_absolute_difference_in_changes_between_members_as_percent_of_their_mean_size": 5.1}, "r²SCAN-D4 against ωB97M-V": {"on_each_member's_sign": {"agree": 4, "disagree": 0}, "on_each_pair's_order": {"agree": 5, "disagree": 0, "too_close_to_tell": 1}, "mean_difference": -15.1, "mean_absolute_difference_as_percent_of_the_mean_size": 13.3, "mean_absolute_difference_in_changes_between_members_as_percent_of_their_mean_size": 24.4}, "LC-ωPBE-D3(BJ) against ωB97M-V": {"on_each_member's_sign": {"agree": 4, "disagree": 0}, "on_each_pair's_order": {"agree": 6, "disagree": 0}, "mean_difference": 9.68, "mean_absolute_difference_as_percent_of_the_mean_size": 8.6, "mean_absolute_difference_in_changes_between_members_as_percent_of_their_mean_size": 6.0}, "ωB97M-V in C-PCM against ωB97M-V": {"on_each_member's_sign": {"agree": 4, "disagree": 0}, "on_each_pair's_order": {"agree": 6, "disagree": 0}, "mean_difference": -9.2, "mean_absolute_difference_as_percent_of_the_mean_size": 8.1, "mean_absolute_difference_in_changes_between_members_as_percent_of_their_mean_size": 31.0}, "CCSD(T) against ωB97M-V": {"on_each_member's_sign": {"agree": 2, "disagree": 0}, "on_each_pair's_order": {"agree": 1, "disagree": 0}, "mean_difference": 1.05, "mean_absolute_difference_as_percent_of_the_mean_size": 1.0, "mean_absolute_difference_in_changes_between_members_as_percent_of_their_mean_size": 22.4}}}]}